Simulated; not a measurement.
{"material": "P4mm PbTiO₃(100) on Pa-3 PtP₂(100)", "family": "junctions of semiconductors and insulators", "design": {"substrate": "PtP2", "film": "PbTiO3", "fit": 1}, "method": "One abrupt interface between two stoichiometric slabs in vacuum, at 0 K, with the film strained to the substrate. Indices are on the axes of each space group's standard setting. Each crystal was relaxed beforehand in r²SCAN+rVV10 in VASP. The learned potential PET-MAD ranked its faces and endings, and with D3 chose the arrangement, and but for magnetic metals and some other magnets set the film's thinning and inner displacements and each slab's far face, which DFT holds as they are. r²SCAN+rVV10 in our DFT code (PAW, 480 eV, dipole correction) relaxed up to 6 Å on each side of the interface, and the same atoms of each slab alone, for up to three pairs of endings. The values are those of the pair with the highest work of separation less the cost of its two cuts, which is the potential's less what the bare slabs gain in DFT. Band edges are those of the unstrained bulk crystals in HSE06, plus any spin–orbit shift from r²SCAN in VASP, lined up by the atoms' potentials in each slab's middle, and followed to the interface along any field there.", "check_against_measurements": {"summary": "The valence offsets were compared with published measurements on 103 pairs, whatever face was measured, and the conduction offsets on 40, many of them derived from measured gaps. They were 0.91 and 0.93 eV off (root mean square). Half of the valence offsets were within 0.38 eV, but 19 missed by over 1 eV, and the worst by 3.9 eV. Sorted afterwards, those with a face that is said to be made neutral by a partly filled plane, or with a warning of a field, did no better than predicting no change, and those with a gap of over 6 eV were about 1.2 eV off. The work and the dipole are unchecked. About a fifth of the library was added after this comparison: most of its magnets, ordered alloys and semimetals, every crystal of over 24 atoms, and those with Pr, Nd or a noble gas.", "properties": {"valence offset": {"bar": "missed, with a mean error in a change of 0.92 eV, against a bar of 0.35 and 1.76 for predicting no change", "least_change_taken_as_resolved": "0.95 eV"}, "conduction offset": {"bar": "missed, with a mean error in a change of 0.70 eV, against a bar of 0.35 and 1.42 for predicting no change", "least_change_taken_as_resolved": "0.95 eV"}}}, "warnings": ["Nothing tests how far the two crystals would react in time, or whether this interface could be grown. Other faces, endings or oxygen contents can give very different values."], "caution": "Some of these results are doubtful; see the notes after them.", "substrate": {"formula": "PtP2", "space_group": "Pa-3", "lattice_lengths_A": [5.713, 5.713, 5.713], "face": "(100)", "cells_in_the_ending": 1, "outer_planes_before_relaxing": "P₂, Pt₂ at 0.6 Å, P₂ at 1.3 Å, P₂ at 2.9 Å", "on_the_relaxed_bare_face": "each element's outermost atom lies at a depth of 0.0 Å for P and 0.7 Å for Pt", "hse06_gap_eV": 1.76, "r2scan_rvv10_gap_without_spin_orbit_coupling_eV": 1.41, "spin_orbit_coupling_included": true, "bare_ionisation_energy_eV": 6.15, "bare_electron_affinity_eV": 4.39}, "film": {"formula": "PbTiO3", "space_group": "P4mm", "lattice_lengths_A": [3.895, 3.895, 4.133], "face": "(100)", "cells_in_the_ending": 1, "outer_planes_before_relaxing": "TiO₂, PbO at 1.9 Å", "on_the_relaxed_bare_face": "each element's outermost atom lies at a depth of 0.0 Å for O, 0.1 Å for Ti and 1.8 Å for Pb", "note": "The lattice lengths are the unstrained crystal's, and the bare levels the strained film's.", "hse06_gap_eV": 2.86, "r2scan_rvv10_gap_without_spin_orbit_coupling_eV": 2.0, "spin_orbit_coupling_included": true, "bare_ionisation_energy_eV": 6.09, "bare_electron_affinity_eV": 3.23}, "fit": "2 cells of PbTiO₃(100) on 1 of PtP₂(100), with [01-1] along [010], in 32.6 Å² and 98 atoms; the film is strained by +3.7% and −2.3% in the plane and −0.5% along its normal", "values": {"valence_offset_eV": -1.82, "conduction_offset_eV": -0.72, "work_of_separation_J_per_m2": 1.26, "shortest_distance_across_A": 1.63, "interface_dipole_eV": -1.87, "alignment": "staggered (type II), with the lower conduction edge in PbTiO₃ and the higher valence edge in PtP₂"}, "standard_errors": {}, "definitions": {"valence_offset_eV": "The film's valence edge less the substrate's.", "conduction_offset_eV": "The film's conduction edge less the substrate's.", "work_of_separation_J_per_m2": "The energy to part the interface into two relaxed slabs, with the film still strained.", "shortest_distance_across_A": "The shortest distance between an atom of the substrate and one of the film.", "interface_dipole_eV": "How far joining raises the film's levels against the substrate's, from where a common vacuum level puts them."}, "search": ["the learned potential PET-MAD, with D3's dispersion, relaxed 64 placings of 2 pairs of endings, and has a work of separation of 1.40 J/m² for this one", "PtP₂ ends, before relaxing and in one cell of its face, in P₂, Pt₂ at 0.6 Å, P₂ at 1.3 Å, P₂ at 2.9 Å", "PbTiO₃ ends, before relaxing and in one cell of its face, in TiO₂, PbO at 1.9 Å"], "other_endings": ["in the same DFT with PbTiO₃ ending in PbO, TiO₂ at 1.9 Å, which ranks 0.35 J/m² behind: valence offset −1.59 eV, conduction offset −0.49 eV, dipole −2.53 eV and work of separation 0.90 J/m², with a bare ionisation energy of 5.21 eV for PbTiO₃ and O–P nearest across (its joined cell's furthest atom, of O, moved 1.25 Å; less sure, for states deep in a bare slab's gap, a rearranged joined cell and the start of a reaction or of mixing)"], "bonding": "shortest distance across 1.63 Å (O–P, the film's atom first); contacts within 1.17 times their covalent radii and 0.7 Å of both atoms' shortest: O–P 3.1 per nm² at 1.63 Å, Ti–P 3.1 per nm² at 2.52 Å, Ti–Pt 6.1 per nm² at 2.79–2.99 Å", "structure": {"cell_A": [[5.713, 0.0, 0.0], [0.0, 5.713, 0.0], [0.0, 0.0, 53.76]], "symbols": "P P Pt Pt P P P P Pt Pt P P P P Pt Pt P P P P Pt Pt P P P P Pt Pt P P P P Pt Pt P P P P Pt Pt P P P P Pt Pt P P Pb O Ti O O Pb O Ti O O Pb O Ti O O Pb O Ti O O Pb O Ti O O Pb O Ti O O Pb O Ti O O Pb O Ti O O Pb O Ti O O Pb O Ti O O", "substrate_atoms": 48, "positions_from_the_learned_potential_A": [[3.55, 3.59, 6.59], [5.02, 0.73, 6.59], [5.67, 2.86, 7.27], [2.9, 0.0, 7.27], [2.22, 2.24, 7.69], [0.63, 5.1, 7.69], [3.49, 5.07, 9.41], [5.08, 2.22, 9.41], [0.0, 5.71, 10.02], [2.85, 2.85, 10.02], [2.22, 0.64, 10.63], [0.64, 3.49, 10.63], [3.48, 3.48, 12.24], [5.08, 0.63, 12.24], [0.0, 2.86, 12.86], [2.86, 0.0, 12.86], [2.23, 2.23, 13.49], [0.63, 5.08, 13.49], [3.48, 5.08, 15.09], [5.08, 2.23, 15.09], [0.0, 0.0, 15.72], [2.86, 2.86, 15.72], [2.23, 0.63, 16.35], [0.63, 3.48, 16.35], [3.48, 3.48, 17.95], [5.08, 0.63, 17.95], [0.0, 2.86, 18.58], [2.86, 0.0, 18.58], [2.23, 2.23, 19.2], [0.63, 5.08, 19.2], [3.48, 5.08, 20.81], [5.08, 2.23, 20.81], [0.0, 0.0, 21.43], [2.86, 2.86, 21.43], [2.23, 0.63, 22.06], [0.63, 3.48, 22.06], [3.5, 3.5, 23.66], [5.09, 0.63, 23.66], [0.0, 2.85, 24.29], [2.86, 0.0, 24.28], [2.22, 2.22, 24.85], [0.64, 5.07, 24.88], [3.46, 5.13, 26.59], [5.04, 2.21, 26.61], [5.68, 5.7, 27.08], [2.79, 2.9, 27.0], [2.1, 0.76, 27.63], [0.69, 3.57, 27.72], [2.26, 5.22, 47.11], [2.27, 1.75, 47.17], [2.26, 2.08, 45.35], [0.8, 3.2, 45.33], [3.74, 3.2, 45.32], [2.22, 5.09, 43.31], [2.28, 1.75, 43.35], [2.23, 2.09, 41.43], [0.84, 3.22, 41.43], [3.72, 3.22, 41.43], [2.16, 5.08, 39.49], [2.31, 1.76, 39.49], [2.23, 2.09, 37.55], [0.84, 3.22, 37.56], [3.72, 3.22, 37.56], [2.16, 5.08, 35.62], [2.31, 1.76, 35.62], [2.26, 2.1, 33.7], [0.82, 3.24, 33.77], [3.7, 3.25, 33.74], [2.29, 4.95, 31.77], [2.14, 2.01, 31.76], [2.49, 1.92, 29.87], [0.67, 3.31, 29.32], [3.58, 3.31, 29.76], [5.11, 2.36, 47.11], [5.13, 4.61, 47.17], [5.11, 4.93, 45.35], [3.65, 0.35, 45.33], [0.89, 0.35, 45.32], [5.08, 2.24, 43.31], [5.14, 4.61, 43.35], [5.09, 4.95, 41.43], [3.7, 0.36, 41.43], [0.87, 0.36, 41.43], [5.02, 2.22, 39.49], [5.16, 4.62, 39.49], [5.09, 4.95, 37.55], [3.7, 0.36, 37.56], [0.87, 0.36, 37.56], [5.02, 2.22, 35.62], [5.16, 4.62, 35.62], [5.11, 4.91, 33.69], [3.71, 0.39, 33.58], [0.85, 0.37, 33.65], [5.23, 2.09, 31.81], [5.18, 4.48, 31.76], [5.15, 5.02, 29.91], [3.74, 0.5, 30.12], [0.8, 0.41, 30.17]], "relaxed_positions_A": [[3.55, 3.59, 6.59], [5.02, 0.73, 6.59], [5.67, 2.86, 7.27], [2.9, 0.0, 7.27], [2.22, 2.24, 7.69], [0.63, 5.1, 7.69], [3.49, 5.07, 9.41], [5.08, 2.22, 9.41], [0.0, 5.71, 10.02], [2.85, 2.85, 10.02], [2.22, 0.64, 10.63], [0.64, 3.49, 10.63], [3.48, 3.48, 12.24], [5.08, 0.63, 12.24], [0.0, 2.86, 12.86], [2.86, 0.0, 12.86], [2.23, 2.23, 13.49], [0.63, 5.08, 13.49], [3.48, 5.08, 15.09], [5.08, 2.23, 15.09], [0.0, 0.0, 15.72], [2.86, 2.86, 15.72], [2.23, 0.63, 16.35], [0.63, 3.48, 16.35], [3.48, 3.48, 17.95], [5.08, 0.63, 17.95], [0.0, 2.86, 18.58], [2.86, 0.0, 18.58], [2.23, 2.23, 19.2], [0.63, 5.08, 19.2], [3.48, 5.08, 20.81], [5.08, 2.23, 20.81], [0.0, 0.0, 21.43], [2.86, 2.86, 21.43], [2.23, 0.63, 22.06], [0.63, 3.48, 22.06], [3.5, 3.51, 23.67], [5.09, 0.63, 23.66], [0.01, 2.86, 24.3], [2.86, 0.01, 24.29], [2.22, 2.23, 24.9], [0.64, 5.09, 24.89], [3.45, 5.16, 26.59], [5.03, 2.23, 26.58], [5.63, 5.72, 27.13], [2.8, 2.92, 27.05], [2.06, 0.78, 27.64], [0.63, 3.6, 27.7], [2.24, 5.25, 47.08], [2.26, 1.78, 47.14], [2.24, 2.1, 45.32], [0.78, 3.23, 45.29], [3.73, 3.23, 45.29], [2.2, 5.12, 43.28], [2.27, 1.78, 43.32], [2.22, 2.12, 41.4], [0.82, 3.24, 41.4], [3.71, 3.25, 41.4], [2.14, 5.11, 39.46], [2.29, 1.79, 39.46], [2.22, 2.12, 37.52], [0.82, 3.24, 37.53], [3.71, 3.25, 37.52], [2.14, 5.11, 35.59], [2.29, 1.79, 35.59], [2.25, 2.12, 33.66], [0.81, 3.26, 33.73], [3.67, 3.29, 33.74], [2.34, 4.91, 31.72], [2.16, 2.14, 31.72], [2.46, 1.93, 29.84], [0.57, 3.36, 29.31], [3.42, 3.37, 29.46], [5.1, 2.39, 47.08], [5.11, 4.64, 47.14], [5.1, 4.96, 45.32], [3.64, 0.38, 45.29], [0.87, 0.37, 45.29], [5.06, 2.27, 43.28], [5.12, 4.64, 43.32], [5.07, 4.98, 41.4], [3.68, 0.39, 41.4], [0.85, 0.39, 41.4], [5.0, 2.25, 39.46], [5.15, 4.65, 39.46], [5.07, 4.98, 37.52], [3.68, 0.39, 37.53], [0.85, 0.39, 37.52], [5.0, 2.25, 35.59], [5.15, 4.65, 35.59], [5.1, 4.93, 33.62], [3.69, 0.42, 33.53], [0.83, 0.4, 33.58], [5.24, 2.11, 31.8], [5.08, 4.49, 31.72], [5.18, 5.13, 29.81], [3.74, 0.59, 30.11], [0.8, 0.49, 30.21]], "largest_force_eV_per_A": 0.078}, "notes_on_the_results": {"warnings": ["Alone, the slab of PtP₂ has states deep in its gap, as a face that isn't fully reconstructed does. Its bare levels, the dipole and the work may therefore be far from a real surface's, and so may the line-up where the crystals hardly bond."]}, "run_times": ["structure search with the learned potential PET-MAD and D3 (98 atoms): 832 s on 16 vCPUs (AMD EPYC).", "r²SCAN+rVV10 potentials and edges of a bulk crystal in our DFT code, 2 runs (5 to 12 atoms): 4 s each on 16 vCPUs (AMD EPYC).", "HSE06 band edges of a bulk crystal in our DFT code, 2 runs (5 to 12 atoms): 7 to 10 s each on 16 vCPUs (AMD EPYC).", "r²SCAN+rVV10 relaxation of a slab in our DFT code, 5 runs (48 to 98 atoms): 49 to 1,403 s each on 16 vCPUs (Intel Xeon).", "r²SCAN+rVV10 single point of a slab in our DFT code, 5 runs (48 to 98 atoms): 33 to 214 s each on 16 vCPUs (AMD EPYC, Intel Xeon)."]}